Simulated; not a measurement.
{"material": "F-43m BP(110) on P2/c MgWO₄(010)", "family": "junctions of semiconductors and insulators", "design": {"substrate": "MgWO4", "film": "BP", "fit": 1}, "method": "One abrupt interface between two stoichiometric slabs in vacuum, at 0 K, with the film strained to the substrate. Indices are on the axes of each space group's standard setting. Each crystal was relaxed beforehand in r²SCAN+rVV10 in VASP. The learned potential PET-MAD ranked its faces and endings, and with D3 chose the arrangement, and but for magnetic metals and some other magnets set the film's thinning and inner displacements and each slab's far face, which DFT holds as they are. r²SCAN+rVV10 in our DFT code (PAW, 480 eV, dipole correction) relaxed up to 6 Å on each side of the interface, and the same atoms of each slab alone, for up to three pairs of endings. The values are those of the pair with the highest work of separation less the cost of its two cuts, which is the potential's less what the bare slabs gain in DFT. Band edges are those of the unstrained bulk crystals in HSE06, plus any spin–orbit shift from r²SCAN in VASP, lined up by the atoms' potentials in each slab's middle, and followed to the interface along any field there.", "check_against_measurements": {"summary": "The valence offsets were compared with published measurements on 103 pairs, whatever face was measured, and the conduction offsets on 40, many of them derived from measured gaps. They were 0.91 and 0.93 eV off (root mean square). Half of the valence offsets were within 0.38 eV, but 19 missed by over 1 eV, and the worst by 3.9 eV. Sorted afterwards, those with a face that is said to be made neutral by a partly filled plane, or with a warning of a field, did no better than predicting no change, and those with a gap of over 6 eV were about 1.2 eV off. The work and the dipole are unchecked. About a fifth of the library was added after this comparison: most of its magnets, ordered alloys and semimetals, every crystal of over 24 atoms, and those with Pr, Nd or a noble gas.", "properties": {"valence offset": {"bar": "missed, with a mean error in a change of 0.92 eV, against a bar of 0.35 and 1.76 for predicting no change", "least_change_taken_as_resolved": "0.95 eV"}, "conduction offset": {"bar": "missed, with a mean error in a change of 0.70 eV, against a bar of 0.35 and 1.42 for predicting no change", "least_change_taken_as_resolved": "0.95 eV"}}}, "known_limit": "Our DFT code often warns that a k-mesh, which is shifted off Γ, lacks the crystal's symmetry. For 107 bulk crystals with that warning, the HSE06 gaps were within 0.1 eV of VASP's. Its effect on the slabs is untested.", "warnings": ["Nothing tests how far the two crystals would react in time, or whether this interface could be grown. Other faces, endings or oxygen contents can give very different values."], "caution": "Some of these results are doubtful; see the notes after them.", "substrate": {"formula": "MgWO4", "space_group": "P2/c", "lattice_lengths_A": [4.658, 5.651, 4.908], "face": "(010)", "cells_in_the_ending": 1, "outer_planes_before_relaxing": "MgO₂, W at 1.1 Å, O₂ at 1.5 Å, O₂ at 2.7 Å", "on_the_relaxed_bare_face": "each element's outermost atom lies at a depth of 0.0 Å for O, 0.5 Å for Mg and 1.1 Å for W", "hse06_gap_eV": 4.81, "r2scan_rvv10_gap_without_spin_orbit_coupling_eV": 3.78, "spin_orbit_coupling_included": true, "bare_ionisation_energy_eV": 7.97, "bare_electron_affinity_eV": 3.16}, "film": {"formula": "BP", "space_group": "F-43m", "lattice_lengths_A": [4.527, 4.527, 4.527], "face": "(110)", "cells_in_the_ending": 1, "outer_planes_before_relaxing": "BP, BP at 1.6 Å", "on_the_relaxed_bare_face": "each element's outermost atom lies at a depth of 0.0 Å for P and 0.4 Å for B", "note": "The lattice lengths are the unstrained crystal's, and the bare levels the strained film's.", "hse06_gap_eV": 1.95, "r2scan_rvv10_gap_without_spin_orbit_coupling_eV": 1.38, "spin_orbit_coupling_included": false, "bare_ionisation_energy_eV": 6.3, "bare_electron_affinity_eV": 4.35}, "fit": "3 cells of BP(110) on 2 of MgWO₄(010), with [001] along [100], in 45.7 Å² and 180 atoms; the film is strained by +3.1% and +2.0% in the plane and −0.6% along its normal", "values": {"valence_offset_eV": 2.97, "conduction_offset_eV": 0.11, "work_of_separation_J_per_m2": 0.31, "shortest_distance_across_A": 1.48, "interface_dipole_eV": 1.31, "alignment": "between types I and II, as the two conduction edges are nearly level"}, "standard_errors": {}, "definitions": {"valence_offset_eV": "The film's valence edge less the substrate's.", "conduction_offset_eV": "The film's conduction edge less the substrate's.", "work_of_separation_J_per_m2": "The energy to part the interface into two relaxed slabs, with the film still strained.", "shortest_distance_across_A": "The shortest distance between an atom of the substrate and one of the film.", "interface_dipole_eV": "How far joining raises the film's levels against the substrate's, from where a common vacuum level puts them."}, "search": ["the learned potential PET-MAD, with D3's dispersion, relaxed 32 placings, and has a work of separation of 0.53 J/m² for this one", "MgWO₄ ends, before relaxing and in one cell of its face, in MgO₂, W at 1.1 Å, O₂ at 1.5 Å, O₂ at 2.7 Å", "BP ends, before relaxing and in one cell of its face, in BP, BP at 1.6 Å"], "other_endings": [], "bonding": "shortest distance across 1.48 Å (B–O, the film's atom first); contacts within 1.17 times their covalent radii and 0.7 Å of both atoms' shortest: B–O 4.4 per nm² at 1.48 Å, P–O 2.2 per nm² at 1.66 Å, P–Mg 4.4 per nm² at 2.63–2.72 Å", "structure": {"cell_A": [[4.658, 0.0, 0.0], [0.075, 9.815, 0.0], [0.0, 0.0, 57.6]], "symbols": "O O Mg W O O O O W Mg O O O O Mg W O O O O W Mg O O O O Mg W O O O O W Mg O O O O Mg W O O O O W Mg O O O O Mg W O O O O W Mg O O O O Mg W O O O O W Mg O O O O Mg W O O O O W Mg O O O O Mg W O O O O W Mg O O B P B P B P B P B P B P B P B P B P B P B P B P B P B P B P B P B P B P B P B P B P B P B P B P B P B P B P B P B P B P B P B P B P B P B P B P B P B P B P B P B P B P", "substrate_atoms": 96, "positions_from_the_learned_potential_A": [[1.24, 4.58, 6.89], [3.47, 2.8, 6.89], [4.66, 1.23, 7.44], [2.35, 3.69, 7.95], [1.31, 2.19, 8.47], [3.35, 0.27, 8.47], [3.37, 2.74, 9.66], [1.34, 4.63, 9.65], [2.34, 1.23, 10.12], [4.69, 3.68, 10.92], [3.53, 0.48, 11.23], [1.15, 1.98, 11.22], [1.16, 4.43, 12.59], [3.55, 2.94, 12.59], [0.01, 1.23, 12.86], [2.36, 3.68, 13.69], [1.33, 2.14, 14.12], [3.35, 0.32, 14.12], [3.36, 2.77, 15.33], [1.35, 4.59, 15.33], [2.34, 1.23, 15.76], [4.69, 3.68, 16.59], [3.53, 0.48, 16.87], [1.14, 1.97, 16.87], [1.16, 4.43, 18.24], [3.55, 2.94, 18.24], [0.01, 1.23, 18.51], [2.36, 3.68, 19.35], [1.33, 2.14, 19.77], [3.35, 0.32, 19.77], [3.36, 2.77, 20.98], [1.35, 4.59, 20.98], [2.34, 1.23, 21.41], [4.69, 3.68, 22.24], [3.53, 0.48, 22.52], [1.14, 1.97, 22.52], [1.2, 4.41, 23.94], [3.58, 2.92, 24.04], [0.01, 1.22, 24.15], [2.32, 3.66, 25.08], [1.32, 2.13, 25.54], [3.35, 0.31, 25.49], [3.36, 2.64, 26.94], [1.46, 4.44, 26.73], [2.33, 1.09, 27.06], [0.18, 3.54, 27.93], [3.16, 0.13, 28.56], [1.05, 1.76, 28.5], [1.27, 9.49, 6.89], [3.5, 7.7, 6.89], [4.7, 6.14, 7.44], [2.39, 8.59, 7.95], [1.35, 7.1, 8.47], [3.39, 5.18, 8.47], [3.41, 7.65, 9.66], [1.37, 9.54, 9.65], [2.38, 6.14, 10.12], [4.72, 8.59, 10.92], [3.56, 5.38, 11.23], [1.18, 6.89, 11.22], [1.2, 9.33, 12.59], [3.59, 7.84, 12.59], [0.05, 6.13, 12.86], [2.39, 8.59, 13.69], [1.37, 7.04, 14.12], [3.38, 5.23, 14.12], [3.4, 7.68, 15.33], [1.39, 9.5, 15.33], [2.38, 6.13, 15.76], [4.72, 8.59, 16.59], [3.57, 5.39, 16.87], [1.18, 6.88, 16.87], [1.2, 9.33, 18.24], [3.59, 7.84, 18.24], [0.05, 6.13, 18.51], [2.39, 8.59, 19.35], [1.37, 7.04, 19.77], [3.38, 5.23, 19.77], [3.4, 7.68, 20.98], [1.39, 9.5, 20.98], [2.38, 6.13, 21.41], [4.72, 8.59, 22.24], [3.57, 5.39, 22.52], [1.18, 6.88, 22.52], [1.2, 9.38, 23.87], [3.62, 7.87, 23.86], [4.67, 6.12, 24.09], [2.4, 8.58, 24.93], [1.42, 7.0, 25.22], [3.43, 5.2, 25.56], [3.26, 7.79, 26.6], [1.26, 9.5, 26.6], [2.27, 6.21, 26.95], [4.62, 8.58, 27.84], [3.1, 6.08, 28.6], [0.77, 6.75, 27.63], [4.7, 8.09, 50.26], [3.75, 6.46, 50.71], [2.59, 6.45, 49.05], [1.49, 8.09, 49.04], [0.26, 8.09, 47.44], [3.75, 6.45, 47.44], [2.58, 6.45, 45.85], [1.44, 8.09, 45.85], [0.26, 8.09, 44.26], [3.75, 6.45, 44.26], [2.58, 6.45, 42.67], [1.44, 8.09, 42.67], [0.26, 8.09, 41.08], [3.75, 6.45, 41.08], [2.58, 6.45, 39.49], [1.44, 8.09, 39.49], [0.26, 8.09, 37.9], [3.75, 6.45, 37.9], [2.58, 6.45, 36.31], [1.44, 8.09, 36.31], [0.27, 8.09, 34.72], [3.76, 6.46, 34.72], [2.58, 6.46, 33.12], [1.43, 8.09, 33.13], [0.29, 8.09, 31.53], [3.75, 6.46, 31.51], [2.5, 6.39, 29.93], [1.44, 8.14, 29.94], [4.65, 1.55, 50.26], [3.77, 9.73, 50.71], [2.61, 9.72, 49.05], [1.44, 1.55, 49.04], [0.21, 1.54, 47.44], [3.78, 9.73, 47.44], [2.6, 9.72, 45.85], [1.39, 1.55, 45.85], [0.21, 1.55, 44.26], [3.78, 9.73, 44.26], [2.6, 9.72, 42.67], [1.39, 1.55, 42.67], [0.21, 1.55, 41.08], [3.78, 9.73, 41.08], [2.6, 9.72, 39.49], [1.39, 1.55, 39.49], [0.21, 1.55, 37.9], [3.78, 9.73, 37.9], [2.6, 9.72, 36.31], [1.39, 1.55, 36.31], [0.21, 1.54, 34.72], [3.78, 9.72, 34.71], [2.61, 9.71, 33.11], [1.4, 1.54, 33.13], [0.2, 1.53, 31.54], [3.82, 9.71, 31.51], [2.65, 9.75, 29.94], [1.52, 1.6, 30.1], [4.68, 4.82, 50.26], [3.72, 3.19, 50.71], [2.56, 3.18, 49.05], [1.46, 4.82, 49.04], [0.23, 4.82, 47.44], [3.73, 3.18, 47.44], [2.55, 3.18, 45.85], [1.41, 4.82, 45.85], [0.24, 4.82, 44.26], [3.73, 3.18, 44.26], [2.55, 3.18, 42.67], [1.41, 4.82, 42.67], [0.24, 4.82, 41.08], [3.73, 3.18, 41.08], [2.55, 3.18, 39.49], [1.41, 4.82, 39.49], [0.24, 4.82, 37.9], [3.73, 3.18, 37.9], [2.55, 3.18, 36.31], [1.41, 4.82, 36.31], [0.24, 4.82, 34.74], [3.74, 3.18, 34.74], [2.54, 3.18, 33.17], [1.42, 4.84, 33.17], [0.21, 4.83, 31.63], [3.79, 3.2, 31.62], [2.39, 3.25, 30.4], [1.33, 4.76, 30.03]], "relaxed_positions_A": [[1.24, 4.58, 6.89], [3.47, 2.8, 6.89], [4.66, 1.23, 7.44], [2.35, 3.69, 7.95], [1.31, 2.19, 8.47], [3.35, 0.27, 8.47], [3.37, 2.74, 9.66], [1.34, 4.63, 9.65], [2.34, 1.23, 10.12], [4.69, 3.68, 10.92], [3.53, 0.48, 11.23], [1.15, 1.98, 11.22], [1.16, 4.43, 12.59], [3.55, 2.94, 12.59], [0.01, 1.23, 12.86], [2.36, 3.68, 13.69], [1.33, 2.14, 14.12], [3.35, 0.32, 14.12], [3.36, 2.77, 15.33], [1.35, 4.59, 15.33], [2.34, 1.23, 15.76], [4.69, 3.68, 16.59], [3.53, 0.48, 16.87], [1.14, 1.97, 16.87], [1.16, 4.43, 18.24], [3.55, 2.94, 18.24], [0.01, 1.23, 18.51], [2.36, 3.68, 19.35], [1.33, 2.14, 19.77], [3.35, 0.32, 19.77], [3.36, 2.77, 20.98], [1.35, 4.59, 20.98], [2.34, 1.23, 21.41], [4.69, 3.68, 22.24], [3.53, 0.48, 22.52], [1.14, 1.97, 22.52], [1.21, 4.42, 23.92], [3.61, 2.94, 24.0], [0.02, 1.22, 24.19], [2.33, 3.66, 25.06], [1.36, 2.14, 25.49], [3.31, 0.31, 25.46], [3.36, 2.66, 26.92], [1.44, 4.47, 26.71], [2.3, 1.11, 27.09], [0.19, 3.52, 27.89], [3.18, 0.1, 28.62], [1.01, 1.78, 28.56], [1.27, 9.49, 6.89], [3.5, 7.7, 6.89], [4.7, 6.14, 7.44], [2.39, 8.59, 7.95], [1.35, 7.1, 8.47], [3.39, 5.18, 8.47], [3.41, 7.65, 9.66], [1.37, 9.54, 9.65], [2.38, 6.14, 10.12], [4.72, 8.59, 10.92], [3.56, 5.38, 11.23], [1.18, 6.89, 11.22], [1.2, 9.33, 12.59], [3.59, 7.84, 12.59], [0.05, 6.13, 12.86], [2.39, 8.59, 13.69], [1.37, 7.04, 14.12], [3.38, 5.23, 14.12], [3.4, 7.68, 15.33], [1.39, 9.5, 15.33], [2.38, 6.13, 15.76], [4.72, 8.59, 16.59], [3.57, 5.39, 16.87], [1.18, 6.88, 16.87], [1.2, 9.33, 18.24], [3.59, 7.84, 18.24], [0.05, 6.13, 18.51], [2.39, 8.59, 19.35], [1.37, 7.04, 19.77], [3.38, 5.23, 19.77], [3.4, 7.68, 20.98], [1.39, 9.5, 20.98], [2.38, 6.13, 21.41], [4.72, 8.59, 22.24], [3.57, 5.39, 22.52], [1.18, 6.88, 22.52], [1.18, 9.36, 23.86], [3.6, 7.86, 23.83], [4.66, 6.11, 24.15], [2.42, 8.6, 24.93], [1.41, 7.01, 25.26], [3.44, 5.2, 25.56], [3.27, 7.78, 26.59], [1.25, 9.51, 26.61], [2.24, 6.21, 26.97], [4.6, 8.6, 27.84], [3.09, 6.13, 28.62], [0.77, 6.79, 27.67], [4.7, 8.09, 50.33], [3.75, 6.46, 50.78], [2.59, 6.45, 49.11], [1.49, 8.09, 49.11], [0.26, 8.08, 47.51], [3.75, 6.45, 47.51], [2.58, 6.45, 45.92], [1.44, 8.09, 45.92], [0.26, 8.09, 44.33], [3.75, 6.45, 44.33], [2.58, 6.45, 42.74], [1.44, 8.09, 42.74], [0.26, 8.09, 41.15], [3.75, 6.45, 41.15], [2.58, 6.45, 39.56], [1.44, 8.09, 39.56], [0.26, 8.09, 37.97], [3.75, 6.45, 37.97], [2.58, 6.45, 36.38], [1.44, 8.09, 36.38], [0.27, 8.09, 34.78], [3.75, 6.46, 34.77], [2.58, 6.46, 33.17], [1.43, 8.08, 33.18], [0.28, 8.08, 31.58], [3.73, 6.45, 31.54], [2.48, 6.38, 29.94], [1.41, 8.14, 29.98], [4.65, 1.55, 50.33], [3.77, 9.73, 50.78], [2.61, 9.72, 49.11], [1.44, 1.55, 49.11], [0.21, 1.54, 47.51], [3.78, 9.72, 47.51], [2.6, 9.72, 45.92], [1.39, 1.54, 45.92], [0.21, 1.54, 44.33], [3.78, 9.72, 44.33], [2.6, 9.72, 42.74], [1.39, 1.54, 42.74], [0.21, 1.54, 41.15], [3.78, 9.72, 41.15], [2.6, 9.72, 39.56], [1.39, 1.54, 39.56], [0.21, 1.54, 37.97], [3.78, 9.72, 37.97], [2.6, 9.72, 36.38], [1.39, 1.54, 36.38], [0.21, 1.53, 34.78], [3.77, 9.72, 34.77], [2.61, 9.71, 33.16], [1.4, 1.53, 33.19], [0.19, 1.53, 31.6], [3.8, 9.71, 31.56], [2.64, 9.75, 29.95], [1.49, 1.58, 30.14], [4.68, 4.82, 50.33], [3.72, 3.19, 50.78], [2.56, 3.18, 49.11], [1.46, 4.82, 49.11], [0.23, 4.81, 47.51], [3.73, 3.18, 47.51], [2.55, 3.18, 45.92], [1.41, 4.82, 45.92], [0.24, 4.81, 44.33], [3.73, 3.18, 44.33], [2.55, 3.18, 42.74], [1.41, 4.82, 42.74], [0.24, 4.81, 41.15], [3.73, 3.18, 41.15], [2.55, 3.18, 39.56], [1.41, 4.82, 39.56], [0.24, 4.81, 37.97], [3.73, 3.18, 37.97], [2.55, 3.18, 36.38], [1.41, 4.82, 36.38], [0.24, 4.82, 34.8], [3.74, 3.18, 34.8], [2.53, 3.18, 33.23], [1.41, 4.83, 33.21], [0.2, 4.82, 31.68], [3.78, 3.2, 31.67], [2.39, 3.24, 30.43], [1.3, 4.74, 30.04]], "largest_force_eV_per_A": 0.076}, "notes_on_the_results": {"warnings": ["The joined cell has next to no gap in r²SCAN, so the offsets depend on how the states there are filled.", "The crystals have begun to react or mix, and the values include that. These atoms have lost at least half of their shortest bonds to their own crystal, and are bonded to the other: 1 O of MgWO₄ (from Mg to B)."]}, "run_times": ["structure search with the learned potential PET-MAD and D3 (180 atoms): 417 s on 16 vCPUs (Intel Xeon).", "r²SCAN+rVV10 potentials and edges of a bulk crystal in our DFT code, 2 runs (2 to 12 atoms): 5 to 6 s each on 16 vCPUs (AMD EPYC, Intel Xeon).", "HSE06 band edges of a bulk crystal in our DFT code, 2 runs (2 to 12 atoms): 7 to 13 s each on 16 vCPUs (AMD EPYC, Intel Xeon).", "r²SCAN+rVV10 relaxation of a slab in our DFT code, 3 runs (84 to 180 atoms): 91 to 427 s each on 16 vCPUs (Intel Xeon).", "r²SCAN+rVV10 single point of a slab in our DFT code, 3 runs (84 to 180 atoms): 22 to 210 s each on 16 vCPUs (AMD EPYC)."]}